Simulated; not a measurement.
{"formula": "Sr3Si8P14", "space_group": "P2_1/c", "property": "orbital make-up of the electronic states", "method": {"name": "r²SCAN, with Löwdin's projections of the states", "program": "our DFT code", "known_error": "In our tests on 61 crystals, our DFT code and VASP agreed within 0.05 eV on a centre and 1 point on a share nine times in ten, but another choice of orbitals often changes a share by 10 to 60% of itself, and typically moves a centre by 0.1 eV, or by 0.3 for an early metal's d and 0.7 for a metal's p."}, "notes": ["Our DFT code projects the states on free atoms' orbitals, made orthogonal by Löwdin's method, and our own script averages over energy, so counts and shares are approximate.", "A shell's centre is the mean energy of the middle 80% of its filled states, over all its element's atoms, and its marks are the means around their 10% and 90% points. Its count includes its share of the bonds, so a formally empty shell has one too.", "Energies are from the valence-band top, and states are counted down to −17 eV. A shell may have gaps between its marks, so its centre is a mean and needn't be a level. Weight in a distant band can pull a mark far out, and the centre too.", "The shares of the highest filled and the lowest empty state are means over any states that are degenerate with them. Those within 0.3 eV can differ, since a flatter band nearby can outweigh that state.", "The rest of the states lies in shells that aren't named, such as most elements' outer s, or in no orbital, as between the atoms. Most metals' empty p shells aren't projected on, so their neighbours' counts and shares take in part of that weight.", "The empty d shell of Sr is projected on for the shares, and not for the counts.", "The d shell of Sr is wide enough to take in part of the neighbours' states, so its weight in the filled states can be too high.", "The remaining notes are on the crystal's structure and ground state.", "The gap in r²SCAN is typically 20 to 30% too narrow, by our tests."], "structure": {"cell": {"a": 12.402, "b": 13.74, "c": 6.352, "beta": 90.67}, "sites": [["Sr", "2a", 0, 0, 0], ["Sr", "4e", 0.3298, 0.157, 0.8222], ["Si", "4e", 0.0777, 0.1862, 0.4632], ["Si", "4e", 0.1144, 0.6861, 0.0368], ["Si", "4e", 0.3497, 0.6892, 0.3793], ["Si", "4e", 0.3492, 0.5485, 0.8837], ["P", "4e", 0.1386, 0.0528, 0.6272], ["P", "4e", 0.1412, 0.1843, 0.1359], ["P", "4e", 0.1675, 0.5489, 0.8717], ["P", "4e", 0.1698, 0.6758, 0.3782], ["P", "4e", 0.4104, 0.1007, 0.2972], ["P", "4e", 0.4176, 0.5573, 0.2196], ["P", "4e", 0.4206, 0.6799, 0.7116]], "relaxed_in": "r²SCAN", "starting_structure": "a guess, made by putting other elements into another crystal's structure, and relaxing or resizing it with learned potentials"}, "values": {"filled_shells": {"Si 3p": {"electrons_per_atom": 2.5, "centre_eV": null, "lower_mark_eV": null, "upper_mark_eV": -1.9}, "P 3p": {"electrons_per_atom": 3.8, "centre_eV": -3.27, "lower_mark_eV": -7.6, "upper_mark_eV": -0.8}}, "shares_within_0.3_eV_of_the_valence_band_top_percent": {"P 3p": 80, "Si 3p": 8, "Sr 4d": 4, "the rest": 8}, "shares_within_0.3_eV_of_the_conduction_band_bottom_percent": {"Si 3p": 30, "P 3p": 23, "Sr 4d": 13, "the rest": 34}, "shares_of_the_highest_filled_state_percent": {"P 3p": 85, "Si 3p": 6, "Sr 4d": 1, "the rest": 8}, "shares_of_the_lowest_empty_state_percent": {"Si 3p": 27, "P 3p": 20, "Sr 4d": 15, "the rest": 38}}, "ground_state": {"method": "r²SCAN", "program": "our DFT code", "energy_above_hull_meV_per_atom": 0, "magnetic_order": "none"}, "notes_on_the_results": {"notes": ["Part of Si 3p lies far down, among the s bands, which pull its lower mark down to −11.7 eV, and can pull its centre too, which comes out at −5.40 eV, so neither is given as a value."]}, "run_times": {"this_property": ["Our DFT code, r²SCAN single point with density of states, 2 runs (50 atoms, 36 k-points, 180-point k-mesh for the density of states): 3.1 min each on 16 vCPUs (AMD EPYC).", "Of these, the runs added for the analysis of the shells (methods run: r²SCAN) used 50 vCPU-minutes.", "Of these, the runs added for the analysis of the band edges (methods run: r²SCAN) used 50 vCPU-minutes.", "A calculation may also rest on runs that weren't added for it."]}}